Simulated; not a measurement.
{"property": "local vibrational modes of a defect", "host": "hexagonal La₂O₃", "formula": "La2O3", "defect": "N on a site of O paired with N on a site of O", "symbol": "N_O–N_O", "charge": "+2", "space_group_of_the_host": "P-3m1", "series": ["Local modes of N on a site of O paired with another defect, in hexagonal La₂O₃", "Local modes of N_O–N_O in hexagonal La₂O₃, by charge", "Local modes of N_O–N_O(+2) across hosts"], "method": "Every value is calculated by DFT, and not measured, in the plane-wave PAW program VASP 6.6.1, and is in the meta-GGA r²SCAN unless it's under another method's name. The cell has 70 sites, on the lattice of r²SCAN in our DFT code, with one mean-value k-point, a cutoff of 500 eV and the PAW files La_GW, N_GW_new and O_GW_new. Its charge has a uniform background, and its forces no correction for that. Each run began with a rough one in PBEsol, from neutral atoms, whose mismatch in charge can set off a BRMIX warning there. The form and spin that it starts from were the lowest at this charge in HSE06, in a search of many sites, shapes and spins in our DFT code, on an earlier build, in which this charge is stable for some Fermi levels. That leaves out states whose carrier spreads into the host's bands. Such a search misses a lower form in about 4% of cases. r²SCAN relaxed that start, and moved each light atom (N#2 and N#1) by ±0.02 Å along three axes. The other force constants began as the perfect supercell's in r²SCAN, with guessed springs for new bonds. Those that a local mode needs were then calculated, by further moves along it, until at least 95% of it lay along calculated moves. That analysis is by our own code. To compare methods, the screened hybrid HSE06 and the GGAs PBEsol and RPBE were each set to relax the defect in that cell, and to move it there along the highest of those modes, up to three (only the highest of a degenerate set), allowing for a small change in their shape. All keep that one lattice. Each method's own would change its values. There is no dispersion term, spin–orbit coupling, temperature or zero-point expansion of the lattice.", "lab_check": "For modes of heavier atoms, r²SCAN passed a check against 45 measured lines in semiconductors, with none in an oxide. It found no mode for one. Its harmonic values of the rest were 2.0% off on average and 9% at worst, and its changes between defects in one host were 8% off, with the right sign in 269 of the 270 that were over 3%. HSE06 was about 2% off, and PBEsol and RPBE 3 to 4% too low. Over both H and heavier atoms, 45 isotope shifts were 4.6% off. Most of the measured lines were read in abstracts, reviews and tables, and no mode in a gap of the host's bands was among them.", "known_error": "In 95 defects in oxides, nitrides and other crystals with wide gaps, a cell of about twice this size changed local modes by 0.5% on average and 2.6% at most, but for one that relaxed otherwise. A 2×2×2 k-mesh changed those of about 120 defects by 0.2% on average and 3% at most. Harder PAW files at 950 eV changed 115 defects' modes by 0.5% on average and 7% at most. Moving every atom changed three defects' by at most 0.2%. A mode near a band's edge can count as local in one cell and not in another, and one can be missed if it's weakly localised, above all in a gap, or if it lies mostly on a displaced neighbour. Under 1,000 cm⁻¹ HSE06's values, which come from its forces, are now and then rough. ", "definitions": "A local mode here lies outside the perfect crystal's phonon bands (over 1% above their top, or in a gap and 2.5% clear of them), and has at least 30% of its kinetic energy on the light atoms and their neighbours. The defect's other atoms may have modes of their own, which are given apart, and only where they were calculated and lie over 2% above the bands. The point group is that of the atoms within about 3 Å of the defect, to 0.05 Å. Modes that it makes degenerate are given as one, at their mean, since the cell's shape and its k-points can split them, and can lower the point group too. Wavenumbers are harmonic unless they're called anharmonic, and are for each element's commonest isotope. Whether a mode shows in infrared absorption or Raman scattering isn't calculated. A light atom's force constants and own wavenumbers are with every other atom held, along its three principal axes, and aren't lines of a spectrum. Its quartiles are those of the wavenumbers among which its kinetic energy along that axis is shared once all atoms move. Inside the host's bands these are rough, since they rest mostly on the perfect crystal's force constants, and are no sharp lines. A small v is a vacancy.", "notes": ["In its shape's description a list of an atom's neighbours stops at twelve, so more can lie within its range of lengths."], "structure_in_r²SCAN": {"shape": "One N lies between the sites, with 1 N at 1.26 Å and 4 La at 2.45 to 3.32 Å. One N lies on a 6-fold site of O, with 1 N at 1.26 Å, 6 La at 2.70 to 3.04 Å and 5 O at 2.97 to 3.16 Å. A 4-fold site of O is empty, 2.07 Å from the N and 3.30 Å from the N. Those two atoms are 1.26 Å apart.", "point_group": "Cs", "atoms_Å": {"N#1": "0.000 0.000 0.000", "N#2": "-0.904 0.527 0.700", "La#3": "1.331 1.872 -0.851", "La#4": "-0.949 -2.099 -0.838", "La#5": "1.241 -0.719 2.169", "La#6": "-2.760 1.591 -0.950", "La#7": "-2.800 -0.682 2.197", "La#8": "-0.799 2.808 2.178"}, "largest_force_left_eV/Å": 0.01}, "electrons_in_r²SCAN": {"net_spin_μB": 2, "moments_in_the_atoms'_spheres_μB": {"N#1": 0.55, "N#2": 0.56, "La#3": 0.05, "La#4": 0.05}, "least_gap_within_one_spin_at_the_k_point_eV": 2.66, "energies_of_other_net_spins_above_it_unrelaxed_eV": {"0 μB, with every electron paired (opposed spins weren't tried, and may lie lower)": 0.81, "4 μB": 4.23}}, "top_of_the_host's_phonon_bands_in_r²SCAN": "552 cm⁻¹, from the force constants of a perfect cell of 120 sites. Those lack the long-range field of the longest longitudinal optical waves, which may lie higher, or in a gap. Without that field a gap among the optical bands can also close, and a mode in it then isn't listed.", "local_modes": [{"r²SCAN_wavenumber_cm⁻¹": 1482, "degeneracy": 1, "lies": "169% above the host's phonon bands", "motion": "It mainly stretches N#1–N#2.", "shares_of_its_kinetic_energy": {"N#2": 0.51, "N#1": 0.49}, "moves_for_a_longest_of_1": {"N#1": "0.70 -0.41 -0.55", "N#2": "-0.72 0.42 0.56"}, "changes_of_bonds_with_those_moves": {"N#1–N#2": 1.98, "N#2–La#6": -0.32, "N#2–La#7": -0.63, "N#2–La#8": -0.63, "N#2–La#5": 0.43, "N#2–La#3": 0.63, "N#2–La#4": 0.63, "N#1–La#3": -0.26, "N#1–La#4": -0.27, "N#1–La#6": 0.62}, "direction_of_N#2's_move": "56° from the c axis", "isotopes_in_r²SCAN": [{"change": "¹⁵N in place of ¹⁴N at N#2 and N#1", "wavenumber_cm⁻¹": 1432, "shift_cm⁻¹": -50.1}], "by_method_cm⁻¹": {"r²SCAN": 1482, "HSE06": 1553, "PBEsol": 1472, "RPBE": 1448}, "methods'_range_as_%_of_their_mean": 7.0}], "light_atoms_in_r²SCAN": [{"atom": "N#2", "neighbours_Å": {"N#1": 1.259, "La#6": 2.701, "La#7": 2.701, "La#8": 2.72, "La#5": 2.884, "La#3": 3.035, "La#4": 3.044}, "principal_axes": [{"axis": "-0.72 0.42 0.56", "force_constant_eV/Å²": 58.5, "own_wavenumber_cm⁻¹": 1066, "quartiles_cm⁻¹": [160, 1480, 1480]}, {"axis": "0.49 -0.28 0.83", "force_constant_eV/Å²": 4.76, "own_wavenumber_cm⁻¹": 304, "quartiles_cm⁻¹": [280, 290, 310]}, {"axis": "0.50 0.87 0.00", "force_constant_eV/Å²": 2.62, "own_wavenumber_cm⁻¹": 226, "quartiles_cm⁻¹": [190, 200, 210]}]}, {"atom": "N#1", "neighbours_Å": {"N#2": 1.259, "La#3": 2.45, "La#4": 2.451, "La#5": 2.6, "La#6": 3.324}, "principal_axes": [{"axis": "-0.71 0.42 0.56", "force_constant_eV/Å²": 56.4, "own_wavenumber_cm⁻¹": 1047, "quartiles_cm⁻¹": [160, 380, 1480]}, {"axis": "-0.50 -0.87 0.01", "force_constant_eV/Å²": 10.2, "own_wavenumber_cm⁻¹": 444, "quartiles_cm⁻¹": [420, 420, 500]}, {"axis": "-0.49 0.28 -0.83", "force_constant_eV/Å²": 3.87, "own_wavenumber_cm⁻¹": 274, "quartiles_cm⁻¹": [280, 280, 280]}]}], "bonds_by_method_Å": {"N#1–N#2": {"r²SCAN": 1.259, "HSE06": 1.253, "PBEsol": 1.259, "RPBE": 1.267}}, "host_crystal": {"primitive_cell_Å": ["3.9352 0.0000 0.0000", "-1.9676 3.4080 0.0000", "0.0000 0.0000 6.1270"], "supercell_matrices": {"70 sites": [[2, -1, 0], [-1, -3, -1], [1, 3, -1]]}}, "run_times": ["r²SCAN relaxation, force constants and local modes, in VASP, in the small cell (70 atoms): 14,703 s on 16 vCPUs (AMD EPYC).", "HSE06 relaxation and displacements, in VASP, in the small cell (70 atoms): 8,001 s on 32 vCPUs (AMD EPYC).", "PBEsol relaxation and displacements, in VASP, in the small cell (70 atoms): 3,850 s on 16 vCPUs (AMD EPYC).", "RPBE relaxation and displacements, in VASP, in the small cell (70 atoms): 2,018 s on 16 vCPUs (AMD EPYC).", "r²SCAN single point at another spin, in VASP, in the small cell, 2 runs (70 atoms): 263 to 717 s each on 16 vCPUs (AMD EPYC)."]}